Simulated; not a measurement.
{"material": "P2₁/c ZnAs₂(100) on I-42d CaGeN₂(001)", "family": "junctions of semiconductors and insulators", "design": {"substrate": "CaGeN2", "film": "ZnAs2", "fit": 1}, "method": "One abrupt interface between two stoichiometric slabs in vacuum, at 0 K, with the film strained to the substrate. Indices are on the axes of each space group's standard setting. Each crystal was relaxed beforehand in r²SCAN+rVV10 in VASP. The learned potential PET-MAD ranked its faces and endings, and with D3 chose the arrangement, and but for magnetic metals and some other magnets set the film's thinning and inner displacements and each slab's far face, which DFT holds as they are. r²SCAN+rVV10 in our DFT code (PAW, 480 eV, dipole correction) relaxed up to 6 Å on each side of the interface, and the same atoms of each slab alone, for up to three pairs of endings. The values are those of the pair with the highest work of separation less the cost of its two cuts, which is the potential's less what the bare slabs gain in DFT. Band edges are those of the unstrained bulk crystals in HSE06, plus any spin–orbit shift from r²SCAN in VASP, lined up by the atoms' potentials in each slab's middle, and followed to the interface along any field there.", "check_against_measurements": {"summary": "The valence offsets were compared with published measurements on 103 pairs, whatever face was measured, and the conduction offsets on 40, many of them derived from measured gaps. They were 0.91 and 0.93 eV off (root mean square). Half of the valence offsets were within 0.38 eV, but 19 missed by over 1 eV, and the worst by 3.9 eV. Sorted afterwards, those with a face that is said to be made neutral by a partly filled plane, or with a warning of a field, did no better than predicting no change, and those with a gap of over 6 eV were about 1.2 eV off. The work and the dipole are unchecked. About a fifth of the library was added after this comparison: most of its magnets, ordered alloys and semimetals, every crystal of over 24 atoms, and those with Pr, Nd or a noble gas.", "properties": {"valence offset": {"bar": "missed, with a mean error in a change of 0.92 eV, against a bar of 0.35 and 1.76 for predicting no change", "least_change_taken_as_resolved": "0.95 eV"}, "conduction offset": {"bar": "missed, with a mean error in a change of 0.70 eV, against a bar of 0.35 and 1.42 for predicting no change", "least_change_taken_as_resolved": "0.95 eV"}}}, "warnings": ["Nothing tests how far the two crystals would react in time, or whether this interface could be grown. Other faces, endings or oxygen contents can give very different values."], "caution": "Some of these results are doubtful; see the notes after them.", "substrate": {"formula": "CaGeN2", "space_group": "I-42d", "lattice_lengths_A": [5.435, 5.435, 7.067], "face": "(001)", "cells_in_the_ending": 1, "outer_planes_before_relaxing": "N, CaGe at 0.9 Å, N₂ at 1.8 Å, CaGe at 2.7 Å (the cut goes through a plane of N₂, and leaves it partly filled, with N)", "on_the_relaxed_bare_face": "each element's outermost atom lies at a depth of 0.0 Å for N, 0.4 Å for Ca and 0.7 Å for Ge", "hse06_gap_eV": 4.01, "r2scan_rvv10_gap_without_spin_orbit_coupling_eV": 3.28, "spin_orbit_coupling_included": true, "bare_ionisation_energy_eV": 5.29, "bare_electron_affinity_eV": 1.28}, "film": {"formula": "ZnAs2", "space_group": "P2_1/c", "lattice_lengths_A": [9.262, 7.651, 7.978], "face": "(100)", "cells_in_the_ending": 1, "outer_planes_before_relaxing": "Zn₂As₂, As₄ at 1.3 Å, Zn₂As₂ at 2.8 Å", "on_the_relaxed_bare_face": "each element's outermost atom lies at a depth of 0.0 Å for As and 0.5 Å for Zn", "note": "The lattice lengths are the unstrained crystal's, and the bare levels the strained film's.", "hse06_gap_eV": 0.88, "r2scan_rvv10_gap_without_spin_orbit_coupling_eV": 0.49, "spin_orbit_coupling_included": true, "bare_ionisation_energy_eV": 4.58, "bare_electron_affinity_eV": 3.7}, "fit": "1 cell of ZnAs₂(100) on 2 of CaGeN₂(001), with [001] along [1-10], in 59.1 Å² and 160 atoms; the film is strained by +0.5% and −3.6% in the plane and +1.5% along its normal", "values": {"valence_offset_eV": 0.94, "conduction_offset_eV": -2.19, "work_of_separation_J_per_m2": 1.41, "shortest_distance_across_A": 1.87, "interface_dipole_eV": 0.23, "alignment": "straddling (type I), with the lower conduction edge in ZnAs₂ and the higher valence edge in ZnAs₂"}, "standard_errors": {}, "definitions": {"valence_offset_eV": "The film's valence edge less the substrate's.", "conduction_offset_eV": "The film's conduction edge less the substrate's.", "work_of_separation_J_per_m2": "The energy to part the interface into two relaxed slabs, with the film still strained.", "shortest_distance_across_A": "The shortest distance between an atom of the substrate and one of the film.", "interface_dipole_eV": "How far joining raises the film's levels against the substrate's, from where a common vacuum level puts them."}, "search": ["the learned potential PET-MAD, with D3's dispersion, relaxed 64 placings, and has a work of separation of 1.43 J/m² for this one", "CaGeN₂ ends, before relaxing and in one cell of its face, in N, CaGe at 0.9 Å, N₂ at 1.8 Å, CaGe at 2.7 Å (the cut goes through a plane of N₂, and leaves it partly filled, with N)", "ZnAs₂ ends, before relaxing and in one cell of its face, in Zn₂As₂, As₄ at 1.3 Å, Zn₂As₂ at 2.8 Å"], "other_endings": [], "bonding": "shortest distance across 1.87 Å (Zn–N, the film's atom first); contacts within 1.17 times their covalent radii and 0.7 Å of both atoms' shortest: Zn–N 3.4 per nm² at 1.87–1.91 Å, As–Ge 3.4 per nm² at 2.73–2.76 Å, As–Ca 3.4 per nm² at 3.08–3.23 Å", "structure": {"cell_A": [[5.435, 5.435, 0.0], [-5.435, 5.435, 0.0], [0.0, 0.0, 60.48]], "symbols": "N Ca Ge N N Ca Ge N N Ca Ge N N Ca Ge N N Ca Ge N N Ca Ge N N Ca Ge N N Ca Ge N N Ca Ge N N Ca Ge N N Ca Ge N N Ca Ge N N Ca Ge N N Ca Ge N N Ca Ge N N Ca Ge N N Ca Ge N N Ca Ge N N Ca Ge N N Ca Ge N N Ca Ge N N Ca Ge N Zn Zn As As As As As As Zn Zn As As As As Zn Zn As As As As As As Zn Zn Zn Zn As As As As As As Zn Zn As As As As Zn Zn As As As As As As Zn Zn Zn Zn As As As As As As Zn Zn As As As As Zn Zn As As As As As As Zn Zn", "substrate_atoms": 88, "positions_from_the_learned_potential_A": [[0.78, 1.96, 7.21], [-2.64, 8.17, 7.6], [0.26, 5.88, 7.88], [-1.35, 6.32, 8.69], [1.36, 4.58, 8.6], [0.1, 2.78, 9.53], [2.73, 5.41, 9.56], [3.63, 4.01, 10.37], [-3.62, 6.72, 10.51], [-0.02, 5.44, 11.34], [-2.71, 8.12, 11.33], [1.35, 3.63, 12.18], [-1.37, 7.22, 12.25], [2.72, 5.44, 13.1], [0.0, 2.72, 13.1], [0.93, 1.36, 13.98], [-0.93, 9.51, 13.98], [-2.72, 8.15, 14.86], [0.0, 5.44, 14.86], [-1.36, 6.36, 15.75], [1.36, 4.51, 15.75], [0.0, 2.72, 16.63], [2.72, 5.44, 16.63], [3.65, 4.08, 17.51], [-3.65, 6.79, 17.51], [-0.0, 5.44, 18.4], [-2.72, 8.15, 18.4], [1.36, 3.65, 19.28], [-1.36, 7.22, 19.28], [2.72, 5.44, 20.16], [0.0, 2.72, 20.16], [0.92, 1.36, 21.08], [-0.93, 9.5, 21.04], [2.68, 2.76, 21.95], [-0.04, 5.43, 21.92], [-1.44, 6.36, 22.72], [1.24, 4.53, 22.95], [0.02, 2.54, 23.69], [2.71, 5.45, 23.7], [3.61, 4.1, 24.57], [-3.57, 6.87, 24.69], [0.14, 10.7, 25.6], [-2.45, 8.08, 25.58], [-0.85, 7.34, 25.98], [0.78, 7.4, 7.21], [-2.64, 2.73, 7.6], [0.26, 0.45, 7.88], [4.09, 6.32, 8.69], [-4.08, 4.58, 8.6], [0.1, 8.22, 9.53], [-2.7, 5.41, 9.56], [-1.8, 4.01, 10.37], [1.81, 6.72, 10.51], [5.41, 5.44, 11.34], [2.73, 8.12, 11.33], [1.35, 9.07, 12.18], [-1.37, 1.78, 12.25], [-2.72, 5.44, 13.1], [0.0, 8.15, 13.1], [0.93, 6.79, 13.98], [-0.93, 4.08, 13.98], [2.72, 8.15, 14.86], [0.0, 0.0, 14.86], [4.08, 6.36, 15.75], [-4.08, 4.51, 15.75], [-0.0, 8.15, 16.63], [-2.72, 5.44, 16.63], [-1.79, 4.08, 17.51], [1.79, 6.79, 17.51], [0.0, 0.0, 18.4], [2.72, 8.15, 18.4], [1.36, 9.08, 19.28], [-1.36, 1.79, 19.28], [-2.72, 5.44, 20.16], [-0.0, 8.15, 20.16], [0.91, 6.79, 21.06], [-0.94, 4.08, 21.01], [2.66, 8.2, 21.99], [5.39, 5.43, 21.93], [3.94, 6.34, 22.64], [-4.2, 4.58, 22.98], [-0.08, 8.11, 23.68], [-2.75, 5.5, 23.73], [-1.82, 4.07, 24.46], [1.81, 6.91, 24.49], [0.06, 5.36, 25.25], [-2.42, 2.56, 25.32], [-0.89, 1.78, 25.83], [1.4, 1.8, 52.72], [-0.17, 8.81, 52.72], [3.62, 5.04, 53.27], [-2.35, 5.59, 53.26], [2.02, 3.94, 51.8], [-3.45, 3.98, 51.8], [-0.72, 1.16, 51.74], [-0.8, 6.69, 51.74], [-2.1, 2.59, 50.34], [0.63, 5.31, 50.34], [-2.14, 8.04, 50.19], [-4.79, 5.26, 50.19], [-0.71, 3.92, 48.94], [1.96, 6.69, 48.92], [-0.74, 9.35, 48.78], [-3.48, 6.66, 48.76], [3.27, 5.33, 47.39], [-2.07, 5.2, 47.39], [0.61, 2.66, 47.35], [0.66, 7.99, 47.35], [-1.15, 1.62, 46.02], [-0.35, 6.24, 46.01], [1.43, 4.51, 45.97], [-2.9, 3.37, 45.97], [-0.2, 0.65, 43.99], [-1.29, 7.22, 43.99], [2.38, 3.54, 43.95], [-3.85, 4.36, 43.94], [0.63, 2.5, 42.61], [0.58, 8.03, 42.61], [3.4, 5.26, 42.57], [-2.13, 5.4, 42.57], [1.97, 6.65, 41.15], [-0.73, 3.94, 41.17], [-3.48, 6.68, 41.03], [-0.71, 9.35, 41.04], [-2.07, 2.56, 39.75], [0.59, 5.32, 39.74], [-2.09, 8.02, 39.63], [-4.82, 5.3, 39.61], [1.91, 3.97, 38.21], [-3.43, 3.84, 38.21], [-0.76, 1.29, 38.17], [-0.7, 6.63, 38.17], [2.93, 5.69, 36.83], [-1.71, 4.88, 36.83], [0.07, 3.15, 36.79], [1.17, 7.45, 36.79], [3.88, 4.72, 34.81], [-2.65, 5.86, 34.81], [1.02, 2.18, 34.76], [0.23, 8.43, 34.76], [-0.73, 1.14, 33.43], [-0.78, 6.67, 33.43], [2.04, 3.89, 33.39], [-3.49, 4.03, 33.39], [0.64, 5.31, 32.0], [-2.06, 2.58, 31.99], [-4.87, 5.31, 31.86], [-2.1, 7.97, 31.85], [2.12, 6.52, 30.57], [-0.76, 4.01, 30.57], [-3.48, 6.62, 30.45], [-0.8, 9.39, 30.47], [0.53, 2.59, 29.09], [0.73, 7.97, 29.25], [3.34, 5.25, 28.86], [-2.07, 5.29, 29.0], [1.66, 4.03, 27.49], [-3.34, 3.69, 27.65], [-1.27, 1.82, 27.69], [-0.68, 6.8, 27.75]], "relaxed_positions_A": [[0.78, 1.96, 7.21], [-2.64, 8.17, 7.6], [0.26, 5.88, 7.88], [-1.35, 6.32, 8.69], [1.36, 4.58, 8.6], [0.1, 2.78, 9.53], [2.73, 5.41, 9.56], [3.63, 4.01, 10.37], [-3.62, 6.72, 10.51], [-0.02, 5.44, 11.34], [-2.71, 8.12, 11.33], [1.35, 3.63, 12.18], [-1.37, 7.22, 12.25], [2.72, 5.44, 13.1], [0.0, 2.72, 13.1], [0.93, 1.36, 13.98], [-0.93, 9.51, 13.98], [-2.72, 8.15, 14.86], [0.0, 5.44, 14.86], [-1.36, 6.36, 15.75], [1.36, 4.51, 15.75], [0.0, 2.72, 16.63], [2.72, 5.44, 16.63], [3.65, 4.08, 17.51], [-3.65, 6.79, 17.51], [0.0, 5.44, 18.4], [-2.72, 8.15, 18.4], [1.36, 3.65, 19.28], [-1.36, 7.22, 19.28], [2.72, 5.44, 20.16], [0.0, 2.72, 20.16], [0.92, 1.37, 21.08], [-0.93, 9.49, 21.04], [2.68, 2.76, 21.96], [-0.04, 5.43, 21.92], [-1.44, 6.36, 22.73], [1.24, 4.53, 22.95], [0.01, 2.53, 23.69], [2.71, 5.46, 23.69], [3.62, 4.1, 24.55], [-3.57, 6.88, 24.68], [0.14, 10.7, 25.61], [-2.44, 8.08, 25.54], [-0.83, 7.37, 25.95], [0.78, 7.4, 7.21], [-2.64, 2.73, 7.6], [0.26, 0.45, 7.88], [4.09, 6.32, 8.69], [-4.08, 4.58, 8.6], [0.1, 8.22, 9.53], [-2.7, 5.41, 9.56], [-1.8, 4.01, 10.37], [1.81, 6.72, 10.51], [5.41, 5.44, 11.34], [2.73, 8.12, 11.33], [1.35, 9.07, 12.18], [-1.37, 1.78, 12.25], [-2.72, 5.44, 13.1], [0.0, 8.15, 13.1], [0.93, 6.79, 13.98], [-0.93, 4.08, 13.98], [2.72, 8.15, 14.86], [0.0, 0.0, 14.86], [4.08, 6.36, 15.75], [-4.08, 4.51, 15.75], [0.0, 8.15, 16.63], [-2.72, 5.44, 16.63], [-1.79, 4.08, 17.51], [1.79, 6.79, 17.51], [0.0, 0.0, 18.4], [2.72, 8.15, 18.4], [1.36, 9.08, 19.28], [-1.36, 1.79, 19.28], [-2.72, 5.44, 20.16], [0.0, 8.15, 20.16], [0.91, 6.79, 21.06], [-0.94, 4.08, 21.01], [2.66, 8.2, 21.99], [5.39, 5.43, 21.92], [3.95, 6.35, 22.64], [-4.2, 4.59, 22.98], [-0.07, 8.12, 23.66], [-2.75, 5.5, 23.72], [-1.82, 4.07, 24.46], [1.81, 6.92, 24.47], [0.06, 5.38, 25.23], [-2.42, 2.57, 25.31], [-0.9, 1.78, 25.8], [1.4, 1.78, 52.74], [-0.17, 8.79, 52.74], [3.62, 5.03, 53.29], [-2.36, 5.57, 53.29], [2.01, 3.93, 51.82], [-3.45, 3.96, 51.82], [-0.72, 1.14, 51.77], [-0.8, 6.67, 51.77], [-2.1, 2.57, 50.37], [0.63, 5.29, 50.37], [-2.14, 8.02, 50.22], [-4.79, 5.24, 50.22], [-0.71, 3.9, 48.96], [1.96, 6.67, 48.95], [-0.74, 9.34, 48.8], [-3.48, 6.64, 48.78], [3.27, 5.32, 47.41], [-2.07, 5.18, 47.41], [0.6, 2.64, 47.37], [0.66, 7.98, 47.37], [-1.15, 1.6, 46.04], [-0.35, 6.22, 46.04], [1.43, 4.5, 45.99], [-2.91, 3.36, 46.0], [-0.2, 0.63, 44.01], [-1.29, 7.21, 44.01], [2.38, 3.52, 43.97], [-3.85, 4.34, 43.97], [0.63, 2.49, 42.63], [0.58, 8.02, 42.63], [3.4, 5.24, 42.59], [-2.13, 5.38, 42.6], [1.97, 6.64, 41.17], [-0.74, 3.92, 41.19], [-3.48, 6.66, 41.05], [-0.71, 9.33, 41.06], [-2.07, 2.54, 39.77], [0.59, 5.3, 39.76], [-2.09, 8.0, 39.65], [-4.82, 5.28, 39.63], [1.91, 3.95, 38.23], [-3.43, 3.82, 38.23], [-0.76, 1.28, 38.19], [-0.7, 6.62, 38.19], [2.92, 5.68, 36.86], [-1.71, 4.86, 36.86], [0.07, 3.14, 36.81], [1.17, 7.43, 36.81], [3.88, 4.7, 34.83], [-2.65, 5.84, 34.83], [1.02, 2.16, 34.79], [0.22, 8.41, 34.79], [-0.73, 1.12, 33.45], [-0.78, 6.66, 33.45], [2.04, 3.88, 33.41], [-3.49, 4.02, 33.41], [0.63, 5.3, 31.99], [-2.06, 2.56, 31.97], [-4.85, 5.31, 31.89], [-2.09, 7.97, 31.89], [2.11, 6.5, 30.54], [-0.76, 4.0, 30.54], [-3.46, 6.61, 30.49], [-0.79, 9.4, 30.5], [0.54, 2.57, 29.07], [0.7, 7.95, 29.24], [3.34, 5.23, 28.85], [-2.09, 5.27, 28.98], [1.66, 4.02, 27.48], [-3.37, 3.68, 27.65], [-1.28, 1.82, 27.68], [-0.72, 6.81, 27.73]], "largest_force_eV_per_A": 0.013}, "notes_on_the_results": {"warnings": ["CaGeN₂'s bare levels, and so the dipole, are those of its partly filled plane, and may be far from a real surface's. So may the line-up, where the crystals hardly bond."]}, "run_times": ["structure search with the learned potential PET-MAD and D3 (160 atoms): 307 s on 16 vCPUs (AMD EPYC).", "r²SCAN+rVV10 potentials and edges of a bulk crystal in our DFT code, 2 runs (8 to 24 atoms): 5 to 14 s each on 16 vCPUs (AMD EPYC).", "HSE06 band edges of a bulk crystal in our DFT code (8 atoms): 9 s on 16 vCPUs (Intel Xeon).", "HSE06 band edges of a bulk crystal in our DFT code (24 atoms): 10 s on 60 vCPUs (AMD EPYC).", "r²SCAN+rVV10 relaxation of a slab in our DFT code, 3 runs (72 to 160 atoms): 65 to 368 s each on 16 vCPUs (AMD EPYC).", "r²SCAN+rVV10 single point of a slab in our DFT code, 3 runs (72 to 160 atoms): 64 to 497 s each on 16 vCPUs (AMD EPYC)."]}